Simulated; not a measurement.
{"property": "ideal shear strength", "host": "Si3N4", "host_structure": "α-Si3N4-type", "load": "shear on (0 0 0 1) along [1 1 -2 0]", "series": ["Ideal strengths of α-Si3N4-type Si3N4", "The ideal strength of α-Si3N4-type crystals in shear on (0 0 0 1) along [1 1 -2 0]"], "definition": "The crystal's (0 0 0 1) planes, whose normal is z, are sheared evenly towards [1 1 -2 0], which is x, with its atoms and the other five stresses relaxed. The ideal strength is the first peak of the true stress against the engineering strain, along a path that keeps the cell's periodicity and the symmetry that the load leaves. It is an upper bound for a crystal with no defects, and real ones usually fail far below it.", "method": "r²SCAN, PBEsol and RPBE each relaxed the crystal and followed its own path, in VASP 6.6.1 (a patched build), in a cell of 28 atoms with 96 k-points and Gaussian smearing of 0.07 eV. All values are from plane waves to 600 eV and the PAW datasets Si and N_GW_new. Stresses were corrected for the basis's Pulay stress. An optimiser of ours relaxed whatever the load's symmetry leaves free, until what was left should change the stress by about 1% or 0.02 GPa, though a point, even the peak, can be some 6% high where the crystal is about to give way. The highest point was then nudged, within that symmetry, and relaxed again more tightly. A fall of under 2% or 0.03 GPa isn't counted as a peak. The peak is the highest calculated point, so its strain can be off by half a step, and its stress can be about 2% low. HSE06 is a single point at r²SCAN's peak, on 12 k-points. Its stress is the slope of its energy along that path, with r²SCAN's change to the finer mesh added, so it only estimates its own peak. The runs had no spin. r²SCAN's path was tested near its highest stress, and further back if it was unstable there. The test took the phonons by finite displacements (Phonopy), at Γ alone, and long waves in every direction from the elastic constants under that stress. It misses instabilities at other wavevectors, and any that has healed by that strain. Wavevectors are in the conventional cell's reciprocal vectors. Gaps are those on the k-mesh. There is no spin–orbit coupling, zero-point motion or temperature.", "known_errors": "On the cases calculated so far, the main method missed its check against published measurements, most of them taken from abstracts or at second hand: a crystal's lowest limit in shear differed from the stress at an indenter's first pop-in by 38% (1.9 GPa) at the median of 22 crystals, and was the higher in 12, and the order was right in 83% of the pairs whose measurements differ by over 30%. In a sample of cases, a finer k-mesh with less smearing moved most peaks by under 1%, but several metals' by up to 7%. Where a curve pauses, the mesh can also decide whether that pause counts as the first peak, and so change the value severalfold. Single points in a second code, our DFT code, on the same structures gave most peak stresses within 2%, and all over 1 GPa within 6%. Where PBEsol's peak was estimated in the same way as HSE06's, as a test, it missed that functional's own by 1% at the median, but by over 10% in a few cases.", "peak_stress_GPa": {"r2SCAN": 46.6, "PBEsol": 42.7, "RPBE": 40.6, "HSE06": 47.7}, "agreement": "The methods span 7.1 GPa, or 16% of their mean size.", "strain_at_the_peak_percent": {"r2SCAN": 35.0, "PBEsol": 36.1, "RPBE": 35.0}, "how_the_path_ends": {"r2SCAN, PBEsol and RPBE": "The stress passes through a smooth peak."}, "earlier_instability": "In r²SCAN no tested phonon or long wave is clearly unstable at a strain of 35.0%, where the stress is 100% of its highest.", "peak_stress_over_modulus_under_this_load_r2SCAN": 0.342, "unstrained_crystal": {"space_group": "P31c (159)", "conventional_cell_to_which_the_indices_refer": {"r2SCAN": {"a_ang": 7.75, "c_ang": 5.617, "gamma": 120.0}, "PBEsol": {"a_ang": 7.775, "c_ang": 5.636, "gamma": 120.0}, "RPBE": {"a_ang": 7.845, "c_ang": 5.686, "gamma": 120.0}}, "modulus_under_this_load_from_the_elastic_constants_r2SCAN_GPa": 136, "the_same_from_a_parabola_through_the_path's_first_three_points_r2SCAN_GPa": 136, "structure_r2SCAN": {"cell_ang": [[3.875, -6.711, 0.0], [3.875, 6.711, 0.0], [0.0, 0.0, 5.617]], "atoms_ang": ["Si 2.304 2.889 3.695", "Si 4.096 0.550 3.695", "Si 5.225 3.272 3.695", "Si 2.304 -2.889 0.886", "Si 4.096 -0.550 0.886", "Si 5.225 -3.272 0.886", "Si 1.630 -0.579 2.528", "Si 3.561 -5.011 2.528", "Si 6.433 -1.122 2.528", "Si 1.630 0.579 5.336", "Si 3.561 5.011 5.336", "Si 6.433 1.122 5.336", "N 4.902 -0.305 2.418", "N 1.688 -2.313 2.418", "N 5.034 -4.093 2.418", "N 4.902 0.305 5.227", "N 1.688 2.313 5.227", "N 5.034 4.093 5.227", "N 2.453 0.023 3.912", "N 6.504 2.113 3.912", "N 2.668 4.576 3.912", "N 2.453 -0.023 1.103", "N 6.504 -2.113 1.103", "N 2.668 -4.576 1.103", "N 3.875 2.237 3.383", "N 3.875 -2.237 0.574", "N 0.000 0.000 2.532", "N 0.000 0.000 5.340"]}}, "path_r2SCAN": {"columns": ["strain_percent", "stress_GPa", "energy_meV_per_atom", "volume_change_percent", "strain_along_z_percent", "the_Si–N_bond_that_stretches_most_ang", "gap_eV"], "rows": ["0.0 | 0.0 | 0.0 | 0.0 | 0.0 | 1.737 | 5.34", "1.4 | 1.91 | 0.9 | 0.0 | 0.0 | 1.741 | 5.31", "3.5 | 4.78 | 5.5 | 0.0 | 0.0 | 1.748 | 5.23", "7.0 | 9.55 | 21.9 | -0.1 | -0.1 | 1.76 | 5.06", "10.5 | 14.3 | 49.3 | -0.3 | -0.3 | 1.775 | 4.85", "14.0 | 19.1 | 88.0 | -0.5 | -0.5 | 1.791 | 4.62", "17.5 | 23.9 | 137.9 | -0.8 | -0.7 | 1.811 | 4.3", "21.0 | 28.8 | 199.7 | -1.1 | -0.9 | 1.835 | 3.87", "24.5 | 33.7 | 273.4 | -1.4 | -1.2 | 1.862 | 3.38", "28.0 | 38.7 | 359.7 | -1.7 | -1.2 | 1.902 | 2.87", "31.5 | 43.4 | 458.5 | -1.9 | -1.2 | 1.962 | 2.33", "35.0 | 46.6 | 569.7 | -1.8 | -0.5 | 2.113 | 1.75", "36.8 | 46.2 | 630.4 | -1.4 | 0.5 | 2.29 | 1.38", "38.5 | 42.9 | 688.8 | -0.2 | 2.2 | 2.626 | 1.05"]}, "tests_of_stability_r2SCAN": {"columns": ["strain_percent", "lowest_phonon", "stiffness_of_the_softest_long_wave_GPa"], "rows": ["35.0 | 4.78 THz at Γ | 26.0"]}, "path_PBEsol_strain_percent_and_stress_GPa": "0.0 0.0; 1.4 1.7; 3.5 4.25; 7.0 8.51; 10.5 12.8; 14.0 17.0; 17.5 21.3; 21.0 25.6; 24.5 30.0; 28.0 34.5; 31.5 38.7; 35.0 42.2; 36.1 42.7; 38.5 41.5", "path_RPBE_strain_percent_and_stress_GPa": "0.0 0.0; 1.4 1.73; 3.5 4.32; 7.0 8.64; 10.5 12.9; 14.0 17.2; 17.5 21.5; 21.0 25.8; 24.5 30.2; 28.0 34.4; 31.5 38.4; 35.0 40.6; 35.9 40.6; 36.8 39.3; 38.5 36.6", "at_the_highest_stress_r2SCAN": {"space_group": "Cc (9)", "stresses_xx_yy_zz_yz_xz_xy_GPa_tension_positive": [0.04, 0.02, 0.02, 0.0, 46.6, 0.0], "bonds_in_the_cell_with_their_lengths_unstrained_and_here_ang": ["2 Si–N: 1.74 to 2.11", "2 Si–N: 1.74 to 1.90", "2 Si–N: 1.75 to 1.90", "2 Si–N: 1.72 to 1.79", "2 Si–N: 1.75 to 1.81", "2 Si–N: 1.72 to 1.77", "2 Si–N: 1.74 to 1.78", "8 more sets", "2 Si–N: 1.74 to 1.71", "2 Si–N: 1.72 to 1.68", "2 Si–N: 1.74 to 1.69"], "structure": {"cell_ang": [[3.683, -6.966, 0.0], [3.683, 6.966, 0.0], [1.966, 0.0, 5.591]], "atoms_ang": ["Si 3.451 2.972 3.688", "Si 5.215 0.676 3.535", "Si 6.398 3.472 3.790", "Si 2.468 -2.972 0.893", "Si 4.232 -0.676 0.739", "Si 5.415 -3.472 0.995", "Si 2.403 -0.550 2.639", "Si 4.272 -5.282 2.452", "Si 6.888 -1.267 2.536", "Si 3.386 0.550 5.435", "Si 5.255 5.282 5.248", "Si 7.871 1.267 5.331", "N 5.463 -0.307 2.143", "N 2.447 -2.292 2.564", "N 5.832 -4.434 2.373", "N 6.446 0.307 4.938", "N 3.430 2.292 5.360", "N 6.815 4.434 5.168", "N 3.594 0.152 3.780", "N 7.614 2.312 3.968", "N 3.750 4.697 3.885", "N 2.611 -0.152 0.985", "N 6.631 -2.312 1.173", "N 2.767 -4.697 1.090", "N 5.069 2.387 3.424", "N 4.086 -2.387 0.629", "N 0.733 -0.015 2.590", "N 1.716 0.015 5.385"]}}, "gaps_there_on_HSE06's_mesh_eV": {"HSE06": 2.6, "r2SCAN": 1.75}, "run_times": ["r²SCAN relaxation of the crystal, in VASP (28 atoms): 743 s on 32 vCPUs (AMD EPYC).", "r²SCAN relaxations along the path, in VASP, 3 runs (28 atoms): 415 to 1,480 s each on 32 vCPUs (AMD EPYC).", "HSE06 single point at the peak, in VASP (28 atoms): 678 s on 32 vCPUs (AMD EPYC).", "r²SCAN single point at the peak, in VASP (28 atoms): 36 s on 32 vCPUs (AMD EPYC).", "r²SCAN phonons and stiffness of the unstrained crystal, in VASP (28 atoms): 5,299 s on 32 vCPUs (AMD EPYC).", "r²SCAN phonons and stiffness of the strained crystal, in VASP (28 atoms): 6,549 s on 32 vCPUs (AMD EPYC).", "PBEsol relaxation of the crystal, in VASP (28 atoms): 200 s on 32 vCPUs (Intel Xeon).", "PBEsol relaxations along the path, in VASP, 3 runs (28 atoms): 395 to 2,442 s each on 32 vCPUs (AMD EPYC).", "RPBE relaxation of the crystal, in VASP (28 atoms): 281 s on 32 vCPUs (Intel Xeon).", "RPBE relaxations along the path, in VASP, 2 runs (28 atoms): 688 to 1,396 s each on 32 vCPUs (AMD EPYC)."]}